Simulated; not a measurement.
{"subject": "Diffusion of the Ni vacancy along the coincidence interface of Pnma NiSi(010) with Ta-terminated WC-type TaN(0001)", "series": ["Vacancies, alone or with a guest, diffusing along the coincidence interface of Pnma NiSi(010) with Ta-terminated WC-type TaN(0001), in which the moving element changes", "Diffusion of the Ni vacancy along interfaces of NiSi (MnP type), in which the liner or cap changes"], "method": "Plane-wave PAW r²SCAN, at a cutoff of 510 eV, with no spin–orbit coupling, zero-point energy, tunnelling or entropy. The periodic cell has 277 sites and one defect, 7.6 Å from its images. Its size is fixed, as are the atoms at its second interface, 12.4 Å away through the NiSi and 10.9 Å on the other side. The perfect crystal's cell has 96 sites, and meshes that are about as dense. A learned potential proposed the defect's forms and the hops between them, some of several atoms at once, from 4.5 Å into the NiSi, where heights are negative, to 1.0 Å beyond the interface. An optimiser of ours then relaxed on r²SCAN's forces the forms that might be lowest, and the forms and saddles of the lowest routes, aiming at 0.03 eV/Å, on 3 k-points and with a Gaussian smearing of 0.25 eV. Those runs had no spin. Hops in which atoms pass from site to site in a ring round the cell, or that take an antisite about half its width from the rest of the defect, were left out. Each relaxed hop was traced from end to end, in steps that move no atom by more than about 1 Å, so a short one may have no points but its ends and its top. No frequencies were calculated. Each energy is a single point on 19 k-points, with a search for lower electronic states, extrapolated from a smearing of 0.15 eV. There the program solves a few k-points and interpolates to the rest, and the search's trials take a coarser mesh. The other methods are such single points on r²SCAN's deciding structures, on 19 k-points, scaled to their own volume of NiSi: PBEsol (480 eV, lengths × 0.9978) and RPBE (480 eV, lengths × 1.0162). Lengths, charges and moments are r²SCAN's. A route is a chain of hops that carries the defect on without end, at least partly along the named direction, and its migration barrier is its highest point over that defect's lowest form. Either element could hop into the vacancy, making antisites near it (up to three in the search's starts), so the defect is any such group that lacks one Ni atom, and it travels whole. Routes that need a second vacancy are left out. The clean interface has the crystal's composition, and a strongly bound defect may mean that a real one doesn't. Each migration barrier counts from the lowest state in its own cell, so where the interface binds the mover it can have a higher one than the crystal and still carry more.", "known_errors": "In random cases without a gap, a second search, twice as hard and on another potential, changed the easiest direction's value by 0.03 eV on average (2% of the mean value), and by over 0.1 eV in 4 of 32, and the other direction's by 0.02 eV on average (1% of the mean value), and by over 0.1 eV in 3 of 32. In tests, mostly of metals' grain boundaries, a new search in a cell of about twice the area changed the easiest direction's value by 0.15 eV on average (8% of the mean value), and by over 0.1 eV in 7 of 12, and the other direction's by 0.13 eV on average (6% of the mean value), and by over 0.1 eV in 3 of 11. One ordered boundary or interface at 0 K isn't a real one, which is more disordered and has many routes. ", "lab_check": "This sort missed its lab check, of activation energies along wires' interfaces. Differences between liners or caps were off by 0.39 eV, or 128% of their measured size. Real liners and caps are often amorphous, and ours are crystals.", "clean_interface": {"method": "r²SCAN", "surface_cells_of_wire_and_partner": [5, 19], "angle_between_their_shortest_lattice_vectors_deg": 7.4, "wire_strain_percent": 0, "partner_principal_strains_percent": [3.5, -3.0], "wire_thickness_A": 12.4, "partner_thickness_A": 10.9, "wire_atoms_in_a_full_layer": 20, "wire_atoms_added_at_the_interface": 4, "wires_outer_layers": [{"atoms": 24, "spacing_from_the_partners_first_layer_A": 2.2}], "pairs_across_the_interface": {"Ni-N": {"shortest_A": 3.49}, "Ni-Ta": {"shortest_A": 2.49, "within_3.53_A": {"pairs_per_nm2": 27.4, "mean_A": 2.88}}, "Si-N": {"shortest_A": 3.63}, "Si-Ta": {"shortest_A": 2.53, "within_3.37_A": {"pairs_per_nm2": 25.3, "mean_A": 2.79}}}, "work_of_separation_J_m2": 4.55, "parted_face": "The faces keep the interface's own arrangement or number of atoms, so they aren't both perfect.", "work_of_adhesion_against_a_perfect_face_J_m2": 4.51, "work_of_parting_one_layer_within_the_wire_J_m2": 3.08, "found_by": "learned potentials' searches over translations and the number of the wire's formula units, with the lowest forms relaxed in r²SCAN. The orientation and termination were chosen, and the interface was kept sharp.", "antisites": "The clean interface already has Si near a site of the crystal's Ni (1.1 Å from the plane). Sites here are named by their atoms in the clean cell. So a guest or vacancy in such an atom's place is really on the other sublattice, and its binding includes that antisite's removal, while the other element in its place restores the crystal's order."}, "in_the_perfect_crystal": [{"defect": "the Ni vacancy", "searched": {"PET-MAD": {"starts": 283, "forms": 162, "paths": 48}, "r²SCAN": {"forms": 8, "paths": 2, "further_tops_looked_at": 1}}, "forms": [{"form": "A", "emptiest_Ni_site_before_it_was_emptied": {"neighbours_A": {"Si": [2.26, 2.31, 2.31, 2.36, 2.39, 2.39], "Ni": [2.64, 2.64, 2.69, 2.69]}, "next_atom_beyond_those_A": 3.34, "Voronoi_volume_A3": 11.5}, "nearest_atom_to_that_site_now_A": 2.1, "over_the_lowest_form_eV": {"r²SCAN": 0.0}}, {"form": "B", "antisites": ["Si on Ni, 2.4 Å from the empty site"], "element_of_the_empty_site": "Si", "emptiest_Si_site_before_it_was_emptied": {"neighbours_A": {"Ni": [2.26, 2.31, 2.31, 2.36, 2.39, 2.39], "Si": [2.65, 2.65]}, "next_atom_beyond_those_A": 3.16, "Voronoi_volume_A3": 12.3}, "nearest_atom_to_that_site_now_A": 2.16, "over_the_lowest_form_eV": {"r²SCAN": 1.67}}, {"form": "C", "antisites": ["Si on Ni, 2.3 Å from the empty site"], "element_of_the_empty_site": "Si", "emptiest_Si_site_before_it_was_emptied": {"neighbours_A": {"Ni": [2.26, 2.31, 2.31, 2.36, 2.39, 2.39], "Si": [2.65, 2.65]}, "next_atom_beyond_those_A": 3.16, "Voronoi_volume_A3": 12.3}, "nearest_atom_to_that_site_now_A": 2.24, "over_the_lowest_form_eV": {"r²SCAN": 1.77}}, {"form": "D", "antisites": ["Si on Ni, 4.4 Å from the empty site"], "element_of_the_empty_site": "Si", "emptiest_Si_site_before_it_was_emptied": {"neighbours_A": {"Ni": [2.26, 2.31, 2.31, 2.36, 2.39, 2.39], "Si": [2.65, 2.65]}, "next_atom_beyond_those_A": 3.16, "Voronoi_volume_A3": 12.3}, "nearest_atom_to_that_site_now_A": 2.24, "over_the_lowest_form_eV": {"r²SCAN": 2.22}}, {"form": "E", "antisites": ["Si on Ni, 3.9 Å from the empty site"], "element_of_the_empty_site": "Si", "emptiest_Si_site_before_it_was_emptied": {"neighbours_A": {"Ni": [2.26, 2.31, 2.31, 2.36, 2.39, 2.39], "Si": [2.65, 2.65]}, "next_atom_beyond_those_A": 3.16, "Voronoi_volume_A3": 12.3}, "nearest_atom_to_that_site_now_A": 2.26, "over_the_lowest_form_eV": {"r²SCAN": 2.23}}, {"form": "F", "antisites": ["Si on Ni, 3.5 Å from the empty site"], "element_of_the_empty_site": "Si", "emptiest_Si_site_before_it_was_emptied": {"neighbours_A": {"Ni": [2.26, 2.31, 2.31, 2.36, 2.39, 2.39], "Si": [2.65, 2.65]}, "next_atom_beyond_those_A": 3.16, "Voronoi_volume_A3": 12.3}, "nearest_atom_to_that_site_now_A": 2.25, "over_the_lowest_form_eV": {"r²SCAN": 2.25}}, {"form": "G", "antisites": ["Si on Ni, 4.7 Å from the empty site"], "element_of_the_empty_site": "Si", "emptiest_Si_site_before_it_was_emptied": {"neighbours_A": {"Ni": [2.26, 2.31, 2.31, 2.36, 2.39, 2.39], "Si": [2.65, 2.65]}, "next_atom_beyond_those_A": 3.16, "Voronoi_volume_A3": 12.3}, "nearest_atom_to_that_site_now_A": 2.24, "over_the_lowest_form_eV": {"r²SCAN": 2.28}}], "main_hops": [{"hop": 1, "between_forms": ["A", "A"], "atoms_that_move_A": [["Ni", 2.74]], "Ni_at_the_top": {"neighbours_A": {"Si": [2.13, 2.22, 2.25]}, "next_atom_beyond_those_A": 2.5, "Voronoi_volume_A3": 13.7, "Bader_charge_e": -0.43}, "top_over_its_two_ends_eV": {"r²SCAN": [2.12, 2.12]}, "top_over_the_lowest_form_eV": {"r²SCAN": 2.12}}], "lowest_route_in_any_direction": {"hops_in_a_repeat": 2, "repeat_A": 3.34, "highest_hop": 1, "migration_barrier_eV": {"r²SCAN": 2.12, "PBEsol": 2.02, "RPBE": 1.83}}}], "at_the_interface": [{"defect": "the Ni vacancy", "searched": {"PET-MAD": {"starts": 807, "forms": 314, "paths": 634}, "r²SCAN": {"forms": 15, "paths": 8, "further_tops_looked_at": 5}}, "forms": [{"form": "A", "emptiest_Ni_site_before_it_was_emptied": {"height_A": -0.88, "neighbours_A": {"Si": [2.19, 2.2, 2.28], "Ni": [2.4, 2.47, 2.5, 2.71], "Ta": [2.52, 2.52]}, "next_atom_beyond_those_A": 2.93, "Voronoi_volume_A3": 11.2}, "nearest_atom_to_that_site_now_A": 1.84, "over_the_lowest_form_eV": {"r²SCAN": 0.0}}, {"form": "B", "emptiest_Ni_site_before_it_was_emptied": {"height_A": -0.86, "neighbours_A": {"Si": [2.21, 2.21, 2.22], "Ni": [2.46, 2.52, 2.6, 2.64], "Ta": [2.49, 2.58]}, "next_atom_beyond_those_A": 3.14, "Voronoi_volume_A3": 11.6}, "nearest_atom_to_that_site_now_A": 1.97, "over_the_lowest_form_eV": {"r²SCAN": 0.05}}, {"form": "C", "antisites": ["Si on Ni, 6.5 Å from the empty site"], "element_of_the_empty_site": "Si", "emptiest_Si_site_before_it_was_emptied": {"height_A": -1.15, "neighbours_A": {"Ni": [2.28, 2.39, 2.53], "Ta": [2.58, 2.71], "Si": [2.6, 2.64, 2.65, 2.72, 2.77]}, "next_atom_beyond_those_A": 3.06, "Voronoi_volume_A3": 13.5}, "nearest_atom_to_that_site_now_A": 2.3, "over_the_lowest_form_eV": {"r²SCAN": 0.33}}, {"form": "D", "antisites": ["Ni on Si, 3.2 Å from the empty site", "Si on Ni, 2.6 Å from the empty site"], "atoms_between_sites": ["Si"], "element_of_the_empty_site": "Si", "emptiest_Si_site_before_it_was_emptied": {"height_A": -0.98, "neighbours_A": {"Ni": [2.25, 2.33, 2.33, 2.49, 2.57], "Ta": [2.53, 2.78, 2.81], "Si": [2.87, 2.89]}, "next_atom_beyond_those_A": 3.21, "Voronoi_volume_A3": 12.8}, "nearest_atom_to_that_site_now_A": 1.59, "over_the_lowest_form_eV": {"r²SCAN": 0.35}}, {"form": "E", "antisites": ["Ni on Si, 3.3 Å from the empty site", "Si on Ni, 2.5 Å from the empty site"], "element_of_the_empty_site": "Ni", "emptiest_Ni_site_before_it_was_emptied": {"height_A": -0.86, "neighbours_A": {"Si": [2.21, 2.21, 2.22], "Ni": [2.46, 2.52, 2.6, 2.64], "Ta": [2.49, 2.58]}, "next_atom_beyond_those_A": 3.14, "Voronoi_volume_A3": 11.6}, "nearest_atom_to_that_site_now_A": 1.95, "over_the_lowest_form_eV": {"r²SCAN": 0.47}}, {"form": "F", "antisites": ["Ni on Si, 2.3 Å from the empty site", "Si on Ni, 3.5 Å from the empty site"], "element_of_the_empty_site": "Ni", "emptiest_Ni_site_before_it_was_emptied": {"height_A": -1.22, "neighbours_A": {"Si": [2.28, 2.31, 2.41, 2.53, 2.57], "Ni": [2.52, 2.58, 2.8], "Ta": [2.63, 2.96]}, "next_atom_beyond_those_A": 3.26, "Voronoi_volume_A3": 12.7}, "nearest_atom_to_that_site_now_A": 1.8, "over_the_lowest_form_eV": {"r²SCAN": 0.57}}, {"form": "G", "atoms_between_sites": ["Ni", "Ni", "Si", "Si"], "element_of_the_empty_site": "Si", "emptiest_Si_site_before_it_was_emptied": {"height_A": -1.05, "neighbours_A": {"Ni": [2.17, 2.19, 2.21, 2.38, 2.49, 2.53], "Ta": [2.67]}, "next_atom_beyond_those_A": 2.73, "Voronoi_volume_A3": 11.7}, "nearest_atom_to_that_site_now_A": 1.34, "host_atoms_well_off_their_sites": 4, "over_the_lowest_form_eV": {"r²SCAN": 0.77}}, {"form": "H", "emptiest_Ni_site_before_it_was_emptied": {"height_A": -0.86, "neighbours_A": {"Si": [2.21, 2.21, 2.22], "Ni": [2.46, 2.52, 2.6, 2.64], "Ta": [2.49, 2.58]}, "next_atom_beyond_those_A": 3.14, "Voronoi_volume_A3": 11.6}, "nearest_atom_to_that_site_now_A": 1.94, "host_atoms_well_off_their_sites": 2, "over_the_lowest_form_eV": {"r²SCAN": 0.85}}, {"form": "I", "emptiest_Ni_site_before_it_was_emptied": {"height_A": -0.86, "neighbours_A": {"Si": [2.21, 2.21, 2.22], "Ni": [2.46, 2.52, 2.6, 2.64], "Ta": [2.49, 2.58]}, "next_atom_beyond_those_A": 3.14, "Voronoi_volume_A3": 11.6}, "nearest_atom_to_that_site_now_A": 1.52, "host_atoms_well_off_their_sites": 2, "over_the_lowest_form_eV": {"r²SCAN": 0.88}}, {"form": "J", "emptiest_Ni_site_before_it_was_emptied": {"height_A": -1.07, "neighbours_A": {"Si": [2.24, 2.26, 2.31, 2.6], "Ni": [2.4, 2.53, 2.78], "Ta": [2.57, 2.77]}, "next_atom_beyond_those_A": 3.2, "Voronoi_volume_A3": 12.5}, "nearest_atom_to_that_site_now_A": 1.23, "host_atoms_well_off_their_sites": 5, "over_the_lowest_form_eV": {"r²SCAN": 0.94}}, {"form": "K", "atoms_between_sites": ["Ni", "Ni", "Ni", "Si", "Si"], "element_of_the_empty_site": "Si", "emptiest_Si_site_before_it_was_emptied": {"height_A": -1.02, "neighbours_A": {"Ni": [2.22, 2.23, 2.31, 2.49, 2.55], "Ta": [2.63, 2.79, 2.8], "Si": [2.65, 2.89]}, "next_atom_beyond_those_A": 3.36, "Voronoi_volume_A3": 12.6}, "nearest_atom_to_that_site_now_A": 1.33, "host_atoms_well_off_their_sites": 5, "over_the_lowest_form_eV": {"r²SCAN": 1.02}}, {"form": "L", "emptiest_Ni_site_before_it_was_emptied": {"height_A": -0.86, "neighbours_A": {"Si": [2.21, 2.21, 2.22], "Ni": [2.46, 2.52, 2.6, 2.64], "Ta": [2.49, 2.58]}, "next_atom_beyond_those_A": 3.14, "Voronoi_volume_A3": 11.6}, "nearest_atom_to_that_site_now_A": 1.72, "host_atoms_well_off_their_sites": 4, "over_the_lowest_form_eV": {"r²SCAN": 1.1}}, {"form": "M", "emptiest_Ni_site_before_it_was_emptied": {"height_A": -0.86, "neighbours_A": {"Si": [2.21, 2.21, 2.22], "Ni": [2.46, 2.52, 2.6, 2.64], "Ta": [2.49, 2.58]}, "next_atom_beyond_those_A": 3.14, "Voronoi_volume_A3": 11.6}, "nearest_atom_to_that_site_now_A": 1.19, "host_atoms_well_off_their_sites": 4, "over_the_lowest_form_eV": {"r²SCAN": 1.2}}], "main_hops": [{"hop": 1, "between_forms": ["K", "M"], "atoms_that_move_A": [["Ni", 1.94]], "Ni_at_the_top": {"height_A": -0.96, "neighbours_A": {"Si": [2.27, 2.29], "Ni": [2.46, 2.48, 2.54], "Ta": [2.56, 2.77, 2.79]}, "next_atom_beyond_those_A": 2.92, "Voronoi_volume_A3": 14.0, "Bader_charge_e": -0.49}, "top_over_its_two_ends_eV": {"r²SCAN": [0.25, 0.07]}, "top_over_the_lowest_form_eV": {"r²SCAN": 1.27}}, {"hop": 2, "between_forms": ["B", "I"], "atoms_that_move_A": [["Ni", 1.91], ["Ni", 1.02], ["Si", 0.96]], "Ni_at_the_top": {"height_A": -0.93, "neighbours_A": {"Si": [2.16, 2.21, 2.41, 2.54], "Ni": [2.39], "Ta": [2.55, 2.69]}, "next_atom_beyond_those_A": 2.84, "Voronoi_volume_A3": 13.0, "Bader_charge_e": -0.84}, "top_over_its_two_ends_eV": {"r²SCAN": [1.38, 0.55]}, "top_over_the_lowest_form_eV": {"r²SCAN": 1.43}}, {"hop": 3, "between_forms": ["L", "M"], "atoms_that_move_A": [["Ni", 2.45], ["Ni", 0.93]], "Ni_at_the_top": {"height_A": -1.03, "neighbours_A": {"Si": [2.22, 2.37, 2.48], "Ni": [2.44], "Ta": [2.46]}, "next_atom_beyond_those_A": 2.89, "Voronoi_volume_A3": 15.0, "Bader_charge_e": -0.43}, "top_over_its_two_ends_eV": {"r²SCAN": [0.46, 0.36]}, "top_over_the_lowest_form_eV": {"r²SCAN": 1.56}}, {"hop": 4, "between_forms": ["J", "G"], "atoms_that_move_A": [["Ni", 1.88], ["Si", 1.15], ["Ni", 0.92]], "Ni_at_the_top": {"height_A": -0.98, "neighbours_A": {"Si": [2.18, 2.21, 2.33, 2.58], "Ta": [2.44]}, "next_atom_beyond_those_A": 2.92, "Voronoi_volume_A3": 13.5, "Bader_charge_e": -0.85}, "top_over_its_two_ends_eV": {"r²SCAN": [0.69, 0.87]}, "top_over_the_lowest_form_eV": {"r²SCAN": 1.63}}], "lowest_route_along_[100]": {"hops_in_a_repeat": 8, "repeat_A": {"[100]": 5.11, "[00-1]": 5.57}, "highest_hop": 4, "migration_barrier_eV": {"r²SCAN": 1.63, "PBEsol": 1.61, "RPBE": 1.38}}, "lowest_route_along_[00-1]": {"hops_in_a_repeat": 8, "repeat_A": {"[100]": 5.11, "[00-1]": 5.57}, "highest_hop": 4, "migration_barrier_eV": {"r²SCAN": 1.63, "PBEsol": 1.61, "RPBE": 1.38}}}], "result": {"in the perfect crystal": {"migration_barrier_eV": {"r²SCAN": 2.12, "PBEsol": 2.02, "RPBE": 1.83}}, "along [100]": {"migration_barrier_eV": {"r²SCAN": 1.63, "PBEsol": 1.61, "RPBE": 1.38}}, "along [00-1]": {"migration_barrier_eV": {"r²SCAN": 1.63, "PBEsol": 1.61, "RPBE": 1.38}}, "segregation_energy_eV_negative_if_bound": {"r²SCAN": -1.1, "PBEsol": -1.03, "RPBE": -0.95}, "easiest_top_over_the_lowest_state_in_the_perfect_crystal_eV": {"r²SCAN": 0.53, "PBEsol": 0.58, "RPBE": 0.43}, "easiest_direction_less_the_perfect_crystal_eV": {"r²SCAN": -0.48, "PBEsol": -0.4, "RPBE": -0.44}, "agreement": "The methods agree on the sign. In r²SCAN, PBEsol and RPBE the migration barrier is lower along the interface. They span 0.08 eV, or 17% of the largest.", "with_the_segregation_energy_counted": {"about": "That difference plus the segregation energy is the change in the activation energy of the flux that this defect carries, while it's dilute and in equilibrium with the perfect crystal. A strongly bound one soon fills its sites, and then gains less. Another defect may carry more.", "easiest_direction_less_the_perfect_crystal_eV": {"r²SCAN": -1.58, "PBEsol": -1.44, "RPBE": -1.39}, "agreement": "The methods agree on the sign. In r²SCAN, PBEsol and RPBE that flux has a lower activation energy along the interface. They span 0.19 eV, or 12% of the largest."}, "log10_rates": {"about": "The common logarithm of (kT/h) exp(−E/kT), per second, with that migration barrier as E. The prefactor is assumed, and entropies and correlation are left out, so it may be off by a few powers of ten. It's for a defect that is already there.", "at_100_C": {"easiest direction": {"r²SCAN": -9.1, "PBEsol": -8.9, "RPBE": -5.7, "spread": 3.4}, "perfect crystal": {"r²SCAN": -15.7, "PBEsol": -14.4, "RPBE": -11.8, "spread": 3.9}}, "at_400_C": {"easiest direction": {"r²SCAN": 0.9, "PBEsol": 1.1, "RPBE": 2.8, "spread": 1.9}, "perfect crystal": {"r²SCAN": -2.7, "PBEsol": -2.0, "RPBE": -0.6, "spread": 2.1}}}}, "structures": {"of": "the Ni vacancy, at the interface, relaxed in r²SCAN", "cell_A": [[5.1101, 5.5699, 0.0], [-15.3303, 11.1397, 0.0], [-0.7997, 1.3897, 23.2833]], "interface_at_z_A": 11.64, "symbols": "Si Si Si Si Si Si Si Si Si Si N N N N N N N N N N N N N N N N N N N Ta Ta Ta Ta Ta Ta Ta Ta Ta Ta Ta Ta Ta Ta Ta Ta Ta Ta Ta Ni Ni Ni Ni Ni Ni Ni Ni Ni Ni Si Si Si Si Si Si Si Si Si Si Si Si Si Si Si Si Si Si Si Si Si Si Si Si Si Si Si Si Si Si Si Si Si Si Si Si Si Si Si Si Si Si Si Si Si Si Si Si Si Si Si Si Si Si Si Si Si Si Si Si Ta Ta Ta Ta Ta Ta Ta Ta Ta Ta Ta Ta Ta Ta Ta Ta Ta Ta Ta N N N N N N N N N N N N N N N N N N N Ta Ta Ta Ta Ta Ta Ta Ta Ta Ta Ta Ta Ta Ta Ta Ta Ta Ta Ta N N N N N N N N N N N N N N N N N N N Ta Ta Ta Ta Ta Ta Ta Ta Ta Ta Ta Ta Ta Ta Ta Ta Ta Ta Ta Si Si Ni Ni Ni Ni Ni Ni Ni Ni Ni Ni Ni Ni Ni Ni Ni Ni Ni Ni Ni Ni Ni Ni Ni Ni Ni Ni Ni Ni Ni Ni Ni Ni Ni Ni Ni Ni Ni Ni Ni Ni Ni Ni Ni Ni Ni Ni Ni Ni Ni Ni Ni Ni Ni Ni Ni Ni Ni Ni Ni Ni Ni", "lowest_form_A": [[-11.71, 9.91, 0.24], [-9.8, 7.37, 0.29], [-1.8, 9.19, 0.35], [0.85, 8.46, 0.47], [-7.12, 8.72, 0.26], [-4.22, 8.34, 0.37], [3.2, 4.31, 0.19], [-9.02, 13.52, 0.21], [-1.73, 4.55, 0.31], [0.64, 2.35, 0.28], [-5.7, 7.11, 19.98], [-7.59, 9.48, 19.95], [-9.49, 11.82, 19.91], [-14.31, 13.85, 19.92], [-0.84, 5.05, 19.95], [-2.75, 7.38, 20.0], [-4.63, 9.77, 19.97], [-6.5, 12.12, 19.93], [-8.41, 14.46, 19.9], [-11.36, 14.15, 19.9], [2.14, 5.36, 19.9], [0.24, 7.67, 19.92], [-1.7, 10.04, 20.0], [-3.56, 12.41, 19.98], [-10.55, 9.18, 19.96], [-12.42, 11.51, 19.92], [-10.29, 16.8, 19.92], [-1.9, 2.44, 19.92], [-3.8, 4.75, 19.96], [-7.13, 6.18, 21.47], [-8.93, 8.51, 21.47], [-10.82, 10.84, 21.45], [-0.34, 1.74, 21.38], [-2.15, 4.12, 21.47], [-4.14, 6.35, 21.45], [-5.99, 8.78, 21.41], [-7.9, 11.2, 21.33], [-9.77, 13.47, 21.33], [-12.71, 13.13, 21.35], [0.82, 4.39, 21.36], [-1.12, 6.74, 21.42], [-3.07, 9.08, 21.47], [-4.95, 11.44, 21.41], [-6.84, 13.78, 21.36], [-8.74, 16.13, 21.38], [-11.6, 15.77, 21.41], [1.86, 7.04, 21.32], [-0.09, 9.3, 21.38], [-10.76, 12.07, 0.3], [-8.19, 11.13, 0.3], [-5.95, 6.6, 0.43], [-3.44, 6.08, 0.47], [-5.71, 10.78, 0.13], [-3.2, 11.14, 0.43], [-1.06, 0.91, 0.33], [-13.41, 11.47, 0.21], [-0.88, 6.77, 0.41], [1.54, 6.15, 0.25], [-12.5, 12.71, 1.84], [-9.84, 10.75, 1.93], [-7.46, 6.95, 2.14], [-4.98, 5.39, 2.11], [-7.14, 12.46, 1.83], [-4.85, 10.79, 2.19], [2.62, 7.22, 1.96], [-9.95, 16.38, 1.76], [-2.36, 7.15, 2.16], [0.14, 5.34, 1.94], [-11.78, 9.9, 3.58], [-9.29, 7.98, 3.75], [-1.61, 9.93, 3.88], [0.95, 8.09, 3.79], [-6.69, 9.84, 3.83], [-4.22, 8.06, 3.88], [3.48, 4.32, 3.46], [-9.21, 13.6, 3.52], [-1.6, 4.42, 3.71], [0.93, 2.44, 3.56], [-12.53, 12.69, 5.17], [-10.01, 10.82, 5.25], [-7.49, 7.08, 5.56], [-4.89, 5.26, 5.53], [-7.46, 12.69, 5.34], [-4.95, 10.79, 5.53], [2.82, 7.15, 5.24], [-10.0, 16.39, 5.14], [-2.33, 7.15, 5.47], [0.27, 5.28, 5.35], [-11.82, 9.9, 6.98], [-9.39, 7.98, 7.08], [-1.62, 9.88, 7.24], [1.04, 8.06, 7.12], [-6.85, 9.87, 7.19], [-4.18, 8.03, 7.26], [-11.8, 15.44, 6.88], [-9.32, 13.65, 6.89], [-1.49, 4.38, 6.99], [0.95, 2.51, 6.93], [-12.55, 12.65, 8.57], [-10.04, 10.88, 8.63], [-7.53, 7.06, 8.88], [-4.82, 5.25, 8.85], [-7.67, 12.74, 8.64], [-5.03, 10.82, 8.98], [3.0, 7.08, 8.6], [-10.02, 16.45, 8.45], [-2.23, 7.03, 8.76], [0.48, 5.41, 8.75], [-12.04, 9.95, 10.52], [-9.72, 7.67, 10.49], [-1.48, 10.01, 10.62], [1.17, 8.78, 10.66], [-7.19, 9.76, 10.59], [-4.38, 8.26, 10.66], [-12.09, 14.59, 10.5], [-8.82, 12.16, 10.64], [-1.14, 4.73, 10.51], [0.85, 2.58, 10.46], [-7.03, 6.11, 12.78], [-8.82, 8.51, 12.78], [-10.8, 10.91, 12.76], [-0.35, 1.76, 12.78], [-2.3, 4.09, 12.76], [-4.1, 6.45, 12.75], [-5.95, 8.76, 12.76], [-7.81, 11.15, 12.76], [-9.74, 13.47, 12.73], [-12.73, 13.17, 12.63], [0.72, 4.4, 12.65], [-1.2, 6.65, 12.77], [-3.06, 9.16, 12.79], [-4.89, 11.45, 12.72], [-6.7, 13.8, 12.65], [-13.79, 10.52, 12.69], [-11.65, 15.83, 12.73], [1.79, 7.0, 12.69], [-0.12, 9.34, 12.77], [-5.69, 7.11, 14.23], [-7.54, 9.47, 14.23], [-9.43, 11.82, 14.21], [1.02, 2.73, 14.17], [-0.88, 5.04, 14.2], [-2.76, 7.42, 14.22], [-4.63, 9.77, 14.23], [-6.46, 12.12, 14.19], [-8.35, 14.45, 14.16], [-11.36, 14.15, 14.15], [2.09, 5.36, 14.15], [0.19, 7.67, 14.19], [-1.68, 10.06, 14.25], [-8.65, 6.82, 14.22], [-10.5, 9.18, 14.18], [-12.42, 11.51, 14.16], [-10.27, 16.79, 14.18], [-1.94, 2.41, 14.19], [-3.85, 4.78, 14.22], [-7.05, 6.14, 15.67], [-8.92, 8.49, 15.64], [-10.81, 10.84, 15.62], [-0.33, 1.74, 15.61], [-2.22, 4.08, 15.63], [-4.1, 6.43, 15.65], [-5.97, 8.78, 15.65], [-7.84, 11.14, 15.63], [-9.73, 13.48, 15.6], [-12.7, 13.18, 15.58], [0.74, 4.38, 15.59], [-1.15, 6.72, 15.64], [-3.02, 9.07, 15.66], [-4.89, 11.43, 15.64], [-6.76, 13.78, 15.6], [-8.66, 16.11, 15.6], [-11.62, 15.81, 15.6], [1.82, 7.01, 15.6], [-0.07, 9.36, 15.64], [-5.7, 7.12, 17.11], [-7.58, 9.47, 17.08], [-9.46, 11.81, 17.05], [-14.3, 13.86, 17.04], [-0.86, 5.06, 17.07], [-2.75, 7.4, 17.1], [-4.62, 9.76, 17.1], [-6.5, 12.12, 17.06], [-8.38, 14.46, 17.04], [-11.35, 14.15, 17.03], [2.1, 5.35, 17.04], [0.21, 7.7, 17.07], [-1.67, 10.05, 17.11], [-3.55, 12.4, 17.1], [-10.54, 9.18, 17.06], [-12.42, 11.52, 17.04], [-10.27, 16.79, 17.05], [-1.94, 2.42, 17.06], [-3.82, 4.76, 17.09], [-7.05, 6.14, 18.56], [-8.93, 8.5, 18.54], [-10.82, 10.83, 18.51], [-0.32, 1.74, 18.49], [-2.2, 4.08, 18.53], [-4.09, 6.42, 18.55], [-5.98, 8.78, 18.54], [-7.86, 11.13, 18.5], [-9.74, 13.48, 18.48], [-12.7, 13.18, 18.48], [0.76, 4.38, 18.49], [-1.14, 6.72, 18.53], [-3.02, 9.06, 18.56], [-4.9, 11.42, 18.53], [-6.78, 13.78, 18.5], [-8.66, 16.11, 18.49], [-11.62, 15.81, 18.49], [1.83, 7.02, 18.49], [-0.06, 9.35, 18.53], [4.48, 6.0, 10.58], [-9.5, 14.73, 10.49], [-8.22, 14.82, 1.87], [-10.77, 8.62, 1.98], [-3.2, 9.3, 2.26], [-0.66, 8.7, 2.23], [-8.22, 9.2, 2.21], [-5.76, 8.6, 2.13], [1.78, 3.72, 1.9], [-10.8, 14.22, 1.75], [-3.26, 3.9, 2.15], [-0.78, 3.15, 1.95], [-10.9, 12.09, 3.51], [-8.35, 11.4, 3.66], [-5.88, 6.54, 3.9], [-3.32, 5.89, 3.82], [-5.85, 12.05, 3.79], [-3.32, 11.38, 3.88], [-0.76, 0.94, 3.46], [-13.49, 11.4, 3.52], [-0.74, 6.58, 3.76], [1.79, 5.87, 3.62], [-8.31, 14.87, 5.23], [-10.89, 8.63, 5.35], [-3.23, 9.3, 5.56], [-0.64, 8.66, 5.51], [-8.36, 9.27, 5.41], [-5.8, 8.61, 5.58], [1.93, 3.74, 5.22], [-10.86, 14.21, 5.16], [-3.18, 3.77, 5.43], [-0.62, 3.09, 5.25], [-10.98, 12.1, 6.9], [-8.48, 11.42, 6.96], [-5.87, 6.51, 7.23], [-3.24, 5.84, 7.12], [-5.95, 12.05, 7.18], [-3.36, 11.35, 7.21], [-0.7, 0.97, 6.82], [-13.5, 11.44, 6.84], [-0.64, 6.56, 7.06], [1.91, 5.87, 6.94], [-8.34, 14.95, 8.54], [-11.04, 8.65, 8.81], [-3.26, 9.3, 8.91], [-0.53, 8.61, 8.83], [-8.46, 9.16, 8.73], [-5.88, 8.65, 8.89], [1.99, 3.72, 8.57], [-10.85, 14.21, 8.6], [-3.02, 3.76, 8.69], [-0.5, 3.26, 8.66], [-11.11, 12.15, 10.36], [-6.46, 11.98, 10.5], [-5.85, 6.59, 10.49], [-3.22, 5.63, 10.46], [-3.29, 11.41, 10.55], [-1.74, 2.48, 10.64], [-13.66, 11.48, 10.18], [0.07, 6.73, 10.58], [2.25, 5.64, 10.41], [-9.69, 9.94, 10.72], [-2.15, 7.87, 10.8]], "top_of_the_easiest_route_A": [[-11.71, 9.91, 0.24], [-9.8, 7.37, 0.29], [-1.8, 9.19, 0.35], [0.85, 8.46, 0.47], [-7.12, 8.72, 0.26], [-4.22, 8.34, 0.37], [3.2, 4.31, 0.19], [-9.02, 13.52, 0.21], [-1.73, 4.55, 0.31], [0.64, 2.35, 0.28], [-5.7, 7.11, 19.98], [-7.59, 9.48, 19.95], [-9.49, 11.82, 19.91], [-14.31, 13.85, 19.92], [-0.84, 5.05, 19.95], [-2.75, 7.38, 20.0], [-4.63, 9.77, 19.97], [-6.5, 12.12, 19.93], [-8.41, 14.46, 19.9], [-11.36, 14.15, 19.9], [2.14, 5.36, 19.9], [0.24, 7.67, 19.92], [-1.7, 10.04, 20.0], [-3.56, 12.41, 19.98], [-10.55, 9.18, 19.96], [-12.42, 11.51, 19.92], [-10.29, 16.8, 19.92], [-1.9, 2.44, 19.92], [-3.8, 4.75, 19.96], [-7.13, 6.18, 21.47], [-8.93, 8.51, 21.47], [-10.82, 10.84, 21.45], [-0.34, 1.74, 21.38], [-2.15, 4.12, 21.47], [-4.14, 6.35, 21.45], [-5.99, 8.78, 21.41], [-7.9, 11.2, 21.33], [-9.77, 13.47, 21.33], [-12.71, 13.13, 21.35], [0.82, 4.39, 21.36], [-1.12, 6.74, 21.42], [-3.07, 9.08, 21.47], [-4.95, 11.44, 21.41], [-6.84, 13.78, 21.36], [-8.74, 16.13, 21.38], [-11.6, 15.77, 21.41], [1.86, 7.04, 21.32], [-0.09, 9.3, 21.38], [-10.76, 12.07, 0.3], [-8.19, 11.13, 0.3], [-5.95, 6.6, 0.43], [-3.44, 6.08, 0.47], [-5.71, 10.78, 0.13], [-3.2, 11.14, 0.43], [-1.06, 0.91, 0.33], [-13.41, 11.47, 0.21], [-0.88, 6.77, 0.41], [1.54, 6.15, 0.25], [-12.51, 12.71, 1.83], [-9.86, 10.77, 1.93], [-7.46, 6.97, 2.13], [-4.98, 5.4, 2.11], [-7.19, 12.49, 1.83], [-4.86, 10.82, 2.19], [2.62, 7.23, 1.94], [-9.96, 16.38, 1.76], [-2.36, 7.19, 2.14], [0.15, 5.33, 1.92], [-11.8, 9.91, 3.58], [-9.32, 8.02, 3.73], [-1.6, 9.97, 3.85], [0.97, 8.09, 3.76], [-6.72, 9.89, 3.8], [-4.22, 8.09, 3.85], [3.49, 4.32, 3.46], [-9.24, 13.64, 3.52], [-1.59, 4.42, 3.68], [0.92, 2.44, 3.54], [-12.53, 12.68, 5.19], [-10.06, 10.87, 5.26], [-7.54, 7.18, 5.48], [-4.83, 5.27, 5.45], [-7.48, 12.74, 5.33], [-5.01, 10.82, 5.47], [2.78, 7.14, 5.26], [-10.03, 16.42, 5.17], [-2.29, 7.22, 5.37], [0.3, 5.26, 5.29], [-11.85, 9.94, 7.0], [-9.42, 8.03, 7.08], [-1.55, 9.96, 7.18], [0.96, 8.17, 7.17], [-6.99, 9.87, 7.21], [-4.12, 8.06, 7.15], [-11.86, 15.48, 6.91], [-9.36, 13.7, 6.92], [-1.49, 4.4, 6.95], [0.96, 2.52, 6.9], [-12.62, 12.68, 8.62], [-9.98, 10.86, 8.63], [-7.48, 7.01, 8.57], [-4.7, 5.49, 8.58], [-7.7, 12.76, 8.64], [-5.0, 10.77, 8.81], [2.93, 7.18, 8.61], [-10.09, 16.48, 8.49], [-1.96, 7.3, 8.63], [0.29, 5.37, 8.72], [-12.1, 10.01, 10.53], [-9.92, 7.71, 10.55], [-2.08, 10.01, 10.66], [1.2, 8.42, 10.6], [-7.12, 9.65, 10.62], [-5.48, 7.19, 10.65], [-12.18, 14.68, 10.49], [-8.82, 12.16, 10.65], [-1.9, 5.19, 10.52], [0.8, 2.61, 10.42], [-6.98, 6.11, 12.82], [-8.8, 8.48, 12.77], [-10.8, 10.91, 12.77], [-0.34, 1.73, 12.74], [-2.33, 4.05, 12.78], [-4.12, 6.43, 12.84], [-5.95, 8.76, 12.84], [-7.81, 11.13, 12.77], [-9.73, 13.46, 12.74], [-12.73, 13.17, 12.62], [0.7, 4.39, 12.63], [-1.24, 6.68, 12.76], [-3.05, 9.05, 12.86], [-4.85, 11.42, 12.71], [-6.68, 13.77, 12.65], [-13.75, 10.5, 12.71], [-11.66, 15.82, 12.71], [1.77, 6.98, 12.7], [-0.14, 9.32, 12.75], [-5.68, 7.1, 14.3], [-7.54, 9.47, 14.25], [-9.42, 11.8, 14.21], [1.02, 2.72, 14.14], [-0.9, 5.04, 14.18], [-2.75, 7.38, 14.28], [-4.62, 9.76, 14.25], [-6.45, 12.11, 14.18], [-8.34, 14.44, 14.17], [-11.36, 14.14, 14.15], [2.08, 5.33, 14.14], [0.18, 7.67, 14.19], [-1.67, 10.02, 14.27], [-8.62, 6.81, 14.22], [-10.49, 9.17, 14.17], [-12.42, 11.5, 14.17], [-10.26, 16.77, 14.17], [-1.94, 2.39, 14.19], [-3.87, 4.74, 14.24], [-7.04, 6.13, 15.69], [-8.91, 8.48, 15.64], [-10.8, 10.83, 15.62], [-0.33, 1.73, 15.6], [-2.22, 4.06, 15.63], [-4.1, 6.41, 15.69], [-5.96, 8.78, 15.69], [-7.84, 11.13, 15.64], [-9.73, 13.47, 15.6], [-12.7, 13.17, 15.58], [0.74, 4.36, 15.58], [-1.14, 6.7, 15.65], [-3.02, 9.06, 15.7], [-4.88, 11.42, 15.64], [-6.76, 13.76, 15.59], [-8.66, 16.1, 15.6], [-11.62, 15.8, 15.59], [1.82, 7.0, 15.6], [-0.07, 9.34, 15.65], [-5.7, 7.11, 17.13], [-7.58, 9.47, 17.09], [-9.46, 11.81, 17.06], [-14.31, 13.86, 17.03], [-0.86, 5.04, 17.07], [-2.74, 7.39, 17.12], [-4.62, 9.76, 17.11], [-6.49, 12.11, 17.07], [-8.38, 14.45, 17.04], [-11.35, 14.15, 17.03], [2.1, 5.34, 17.03], [0.21, 7.68, 17.08], [-1.67, 10.04, 17.13], [-3.54, 12.4, 17.1], [-10.54, 9.17, 17.06], [-12.42, 11.51, 17.04], [-10.27, 16.78, 17.04], [-1.94, 2.41, 17.06], [-3.82, 4.75, 17.1], [-7.05, 6.14, 18.57], [-8.93, 8.49, 18.54], [-10.82, 10.83, 18.51], [-0.32, 1.74, 18.49], [-2.2, 4.08, 18.53], [-4.09, 6.42, 18.57], [-5.98, 8.78, 18.55], [-7.86, 11.13, 18.5], [-9.74, 13.47, 18.48], [-12.7, 13.17, 18.48], [0.76, 4.37, 18.49], [-1.13, 6.71, 18.53], [-3.02, 9.06, 18.57], [-4.9, 11.42, 18.54], [-6.78, 13.77, 18.5], [-8.66, 16.11, 18.49], [-11.62, 15.81, 18.49], [1.83, 7.01, 18.49], [-0.06, 9.35, 18.54], [4.26, 6.04, 10.54], [-9.6, 14.74, 10.52], [-8.23, 14.83, 1.86], [-10.78, 8.63, 1.97], [-3.2, 9.33, 2.26], [-0.65, 8.72, 2.22], [-8.24, 9.22, 2.19], [-5.77, 8.63, 2.13], [1.78, 3.71, 1.9], [-10.81, 14.23, 1.75], [-3.25, 3.91, 2.13], [-0.77, 3.15, 1.94], [-10.92, 12.12, 3.5], [-8.38, 11.45, 3.66], [-5.88, 6.57, 3.89], [-3.3, 5.91, 3.77], [-5.88, 12.1, 3.76], [-3.33, 11.42, 3.86], [-0.77, 0.94, 3.47], [-13.5, 11.41, 3.52], [-0.72, 6.58, 3.72], [1.8, 5.87, 3.59], [-8.34, 14.92, 5.24], [-10.92, 8.67, 5.35], [-3.22, 9.35, 5.48], [-0.59, 8.7, 5.45], [-8.39, 9.33, 5.38], [-5.82, 8.68, 5.55], [1.93, 3.73, 5.19], [-10.89, 14.23, 5.19], [-3.15, 3.78, 5.39], [-0.62, 3.07, 5.23], [-11.01, 12.12, 6.96], [-8.52, 11.49, 6.92], [-5.84, 6.59, 7.02], [-3.12, 5.94, 7.04], [-5.99, 12.06, 7.17], [-3.41, 11.36, 7.04], [-0.73, 1.0, 6.83], [-13.54, 11.46, 6.88], [-0.61, 6.55, 6.92], [1.86, 5.93, 7.0], [-8.39, 14.98, 8.59], [-11.08, 8.68, 8.79], [-3.14, 9.34, 8.71], [-0.52, 9.09, 9.11], [-8.49, 8.99, 8.91], [-5.84, 8.56, 8.7], [1.91, 3.76, 8.6], [-10.91, 14.24, 8.61], [-3.01, 3.89, 8.72], [-0.51, 3.2, 8.52], [-11.13, 12.19, 10.37], [-6.45, 11.84, 10.48], [-7.99, 6.63, 10.66], [-4.23, 5.15, 10.69], [-4.67, 9.49, 10.71], [-1.63, 2.68, 10.64], [-13.76, 11.53, 10.25], [-0.38, 6.82, 10.35], [1.99, 5.77, 10.36], [-9.78, 9.98, 10.72], [-2.89, 7.51, 10.71]]}, "run_times": ["search for forms and paths on the learned potential PET-MAD (276 atoms): 22,618 s on 16 vCPUs (AMD EPYC).", "r²SCAN relaxations of forms, paths and saddles in the DFT code, 20 runs (276 atoms): 739 to 14,502 s each on 16 vCPUs (AMD EPYC, Intel Xeon).", "search for forms and paths on the learned potential PET-MAD, 7 runs (95 to 276 atoms): 3 to 5,982 s each on 8 vCPUs (AMD EPYC, Intel Xeon).", "r²SCAN single point, with a search for lower electronic states, in the DFT code, 17 runs (276 atoms): 88 to 101 s each on one H100.", "PBEsol stresses of the perfect crystal, for its lattice, in the DFT code (8 atoms): 54 s on 16 vCPUs (AMD EPYC).", "PBEsol single point, with a search for lower electronic states, in the DFT code, 3 runs (276 atoms): 42 to 50 s each on one H100.", "RPBE stresses of the perfect crystal, for its lattice, in the DFT code (8 atoms): 49 s on 16 vCPUs (AMD EPYC).", "RPBE single point, with a search for lower electronic states, in the DFT code, 3 runs (276 atoms): 49 to 53 s each on one H100.", "r²SCAN single point, with a search for lower electronic states, in the DFT code (277 atoms): 94 s on one H200.", "PBEsol single point, with a search for lower electronic states, in the DFT code (277 atoms): 47 s on one H200.", "RPBE single point, with a search for lower electronic states, in the DFT code (277 atoms): 54 s on one H200.", "r²SCAN relaxations of forms, paths and saddles in the DFT code, 7 runs (95 atoms): 215 to 535 s each on 8 vCPUs (AMD EPYC, Intel Xeon).", "r²SCAN single point, with a search for lower electronic states, in the DFT code, 9 runs (95 to 96 atoms): 408 to 627 s each on 8 vCPUs (AMD EPYC).", "PBEsol single point, with a search for lower electronic states, in the DFT code, 3 runs (95 to 96 atoms): 245 to 326 s each on 8 vCPUs (AMD EPYC).", "RPBE single point, with a search for lower electronic states, in the DFT code, 3 runs (95 to 96 atoms): 275 to 321 s each on 8 vCPUs (AMD EPYC)."]}